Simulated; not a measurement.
{"formula": "ScSi4B18C", "space_group": "C2/m", "property": "orbital make-up of the electronic states", "method": {"name": "r²SCAN, with Löwdin's projections of the states", "program": "our DFT code", "known_error": "In our tests on 61 crystals, our DFT code and VASP agreed within 0.05 eV on a centre and 1 point on a share nine times in ten, but another choice of orbitals often changes a share by 10 to 60% of itself, and typically moves a centre by 0.1 eV, or by 0.3 for an early metal's d and 0.7 for a metal's p."}, "notes": ["Our DFT code projects the states on free atoms' orbitals, made orthogonal by Löwdin's method, and our own script averages over energy, so counts and shares are approximate.", "A shell's centre is the mean energy of the middle 80% of its filled states, over all its element's atoms, and its marks are the means around their 10% and 90% points. Its count includes its share of the bonds, so a formally empty shell has one too.", "Energies are from the valence-band top, and states are counted down to −17 eV. A shell may have gaps between its marks, so its centre is a mean and needn't be a level. Weight in a distant band can pull a mark far out, and the centre too.", "The shares of the highest filled and the lowest empty state are means over any states that are degenerate with them. Those within 0.3 eV can differ, since a flatter band nearby can outweigh that state.", "The rest of the states lies in shells that aren't named, such as most elements' outer s, or in no orbital, as between the atoms. Most metals' empty p shells aren't projected on, so their neighbours' counts and shares take in part of that weight.", "The d shell of Sc is wide enough to take in part of the neighbours' states, so its weight in the filled states can be too high.", "The remaining notes are on the crystal's structure and ground state.", "In an intermetallic compound, boride, carbide or silicide of a transition metal, the gap in r²SCAN can be too wide as well as too narrow."], "values": {"filled_shells": {"Sc 3d": {"electrons_per_atom": 1.6, "centre_eV": -3.12, "lower_mark_eV": -7.9, "upper_mark_eV": -0.7}, "Si 3p": {"electrons_per_atom": 2.7, "centre_eV": -3.12, "lower_mark_eV": -8.0, "upper_mark_eV": -0.7}, "B 2p": {"electrons_per_atom": 2.4, "centre_eV": -4.88, "lower_mark_eV": null, "upper_mark_eV": -1.2}, "C 2p": {"electrons_per_atom": 3.2, "centre_eV": -3.41, "lower_mark_eV": -8.4, "upper_mark_eV": -0.9}}, "shares_within_0.3_eV_of_the_valence_band_top_percent": {"B 2p": 52, "Si 3p": 36, "Sc 3d": 5, "C 2p": 2, "the rest": 5}, "shares_within_0.3_eV_of_the_conduction_band_bottom_percent": {"Sc 3d": 63, "B 2p": 22, "Si 3p": 6, "the rest": 8}, "shares_of_the_highest_filled_state_percent": {"B 2p": 54, "Si 3p": 36, "Sc 3d": 6, "C 2p": 1, "the rest": 4}, "shares_of_the_lowest_empty_state_percent": {"Sc 3d": 68, "B 2p": 22, "Si 3p": 3, "the rest": 7}}, "structure": {"cell": {"a": 12.193, "b": 9.961, "c": 7.83, "beta": 104.95}, "sites": [["Sc", "4e", 0.25, 0.25, 0], ["Si", "4i", 0.0715, 0, 0.9273], ["Si", "4i", 0.2357, 0, 0.1572], ["Si", "8j", 0.0403, 0.1932, 0.7575], ["B", "4i", 0.376, 0, 0.0627], ["B", "4i", 0.4881, 0, 0.7694], ["B", "8j", 0.035, 0.356, 0.9135], ["B", "8j", 0.1101, 0.41, 0.1265], ["B", "8j", 0.118, 0.2045, 0.393], ["B", "8j", 0.142, 0.3705, 0.4881], ["B", "8j", 0.1574, 0.2192, 0.6246], ["B", "8j", 0.1972, 0.3235, 0.3007], ["B", "8j", 0.2117, 0.0851, 0.5219], ["B", "8j", 0.2386, 0.1537, 0.325], ["C", "4i", 0.4482, 0, 0.5509]], "relaxed_in": "r²SCAN", "starting_structure": "a guess, made by putting other elements into another crystal's structure, and relaxing or resizing it with learned potentials"}, "ground_state": {"method": "r²SCAN", "program": "our DFT code", "energy_above_hull_meV_per_atom": 0, "magnetic_order": "none"}, "notes_on_the_results": {"notes": ["Part of B 2p lies far down, among the s bands, which pull its lower mark down to −11.3 eV, so that isn't given as a value."]}, "run_times": {"this_property": ["Our DFT code, r²SCAN single point with density of states (48 atoms, 4×4×4 k-mesh, 8×8×8 k-mesh for the density of states): 2.0 min on 16 vCPUs (AMD EPYC)."]}}